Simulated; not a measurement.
{"property": "how strain changes a point defect's energies", "host": "wurtzite GaN", "formula": "GaN", "defect": "Y on a site of Ga", "symbol": "Y_Ga", "method": "Plane-wave PAW DFT, in a supercell of 156 sites with one k-point away from Γ, Gaussian smearing of 0.01 eV and no symmetry, at 0 K and without vibrations, dispersion or spin–orbit coupling. Each charge starts from its own lowest site, structure and spin, which a search of many sites, rebonded shapes and random moves had found in r²SCAN and HSE06, without strain and with an older build. HSE06 relaxed the atoms to 0.005 eV/Å without strain, and to 0.01 at each strain of the series. DD-r²SCAN and r²SCAN each moved the atoms again, without strain. Each method has its own lattice and elastic constants, and its cutoff's middle is 510 eV in HSE06, 570 eV in DD-r²SCAN and 570 eV in r²SCAN. DD-r²SCAN is a dielectric-dependent global hybrid on r²SCAN, whose 18.4% of exact exchange is the inverse of r²SCAN's optical permittivity. G₀W₀ gives only the slope of the host's gap, on r²SCAN's orbitals and lattice and among 6×6×2 k-points, and warned that its gap or screening isn't converged. Each relaxed cell was searched for lower electronic states. A strained one starts from the unstrained structure and magnetic order, so another form may come lower under strain. Dipoles come from the stress less the perfect supercell's, averaged over the defect's own symmetry.", "known_error": "Against measurements, and as a share of their mean size, HSE06 missed the volumes of 12 dopants in Si, Ge, GaAs and diamond by 20% on average, the pressure shifts of 16 levels in Si, Ge, GaAs and InP by 19%, and the traceless dipoles of 6 defects in Si and diamond by 26%, with every clear sign right. Most of those levels' shifts are largely the band's own. No other host was checked, and so no oxide or nitride.", "definitions": "Strain and stress are positive in tension. The conventional cell's a lies along x and its b in the plane of x and y, and tensors are listed as xx, yy, zz, yz, xz and xy. The elastic dipole is minus the formation energy's slope in the strain, with the atoms' chemical potentials fixed. The relaxation volume is that energy's slope in the pressure, where 1 Å³ is 6.24 meV/GPa. It's the crystal's change of volume at a fixed number of sites. An atom's listed neighbours are only its nearest, and may leave out bonds that are over about a tenth longer. Under biaxial strain the crystal is a film on the named plane with a free face, and under uniaxial stress a bar along the named direction with free sides, both by linear elasticity. The values hold only for the printed form and its copies under the host's symmetry. Any form on an unlike site or along an unlike bond (basal instead of along c, or the reverse) wasn't strained, though it can lie close in energy and have slopes of the other sign.", "notes": [], "host_crystal": {"space_group": "P6_3mc", "a_b_c_Å": {"HSE06": [3.185, 3.185, 5.178], "DD-r²SCAN": [3.171, 3.171, 5.157], "r²SCAN": [3.184, 3.184, 5.184]}, "volume_per_atom_Å3": {"HSE06": 11.37, "DD-r²SCAN": 11.23, "r²SCAN": 11.38}, "bulk_modulus_GPa": {"HSE06": 199, "DD-r²SCAN": 209, "r²SCAN": 196}, "elastic_constants_in_HSE06_GPa": {"C11": 368, "C12": 134, "C13": 96, "C33": 402, "C44": 101, "C66": 117}, "band_gap_eV": {"HSE06": 3.22, "DD-r²SCAN": 3.81, "r²SCAN": 2.37}, "gap_under_pressure_meV_per_GPa": {"HSE06": 38.6, "DD-r²SCAN": 37.6, "r²SCAN": 35.7, "G₀W₀": 46.2}}, "states": [{"charge": 0, "net_spin_μB": 0, "structure_in_HSE06": {"point_group_within_0.1_Å": "3m", "in_words": "One Y has 4 N at 2.17 to 2.20 Å, and lies on a site of Ga, which in the perfect crystal has 4 neighbours at a mean 1.95 Å.", "nearest_atoms_Å": ["Y 0.00 0.00 0.00", "N 0.00 2.08 -0.64", "N -1.80 -1.03 -0.64", "N 1.80 -1.04 -0.64", "N 0.00 0.00 2.20"]}, "Bader_charges_and_volumes_in_HSE06": "Y +2.02 e and 13.1 Å³; the perfect host's Ga +1.69 e and 9.1 Å³; the perfect host's N -1.69 e and 13.7 Å³", "elastic_dipole_eV": {"HSE06": [15.4, 15.4, 11.1, 0.0, 0.0, 0.0], "DD-r²SCAN": [16.2, 16.2, 11.8, 0.0, 0.0, 0.0], "r²SCAN": [15.3, 15.3, 11.2, 0.0, 0.0, 0.0]}, "relaxation_volume_Å3": {"HSE06": 11.2, "DD-r²SCAN": 11.3, "r²SCAN": 11.4}, "slopes_of_the_formation_energy": {"meV_per_%_of_biaxial_strain": {"(0 0 1)": {"HSE06": -254, "DD-r²SCAN": -268, "r²SCAN": -253}}, "meV_per_%_of_strain_under_uniaxial_stress": {"[1 0 0]": {"HSE06": -86, "DD-r²SCAN": -90, "r²SCAN": -85}}}}], "agreement_of_the_methods": "Each of the defect's volumes and slopes has 3 methods. Of the 3 that aren't close to zero, they agree on every sign, and their range is a median 5% of the largest size.", "series_in_HSE06": {"hydrostatic_pressure": {"volume_change_%": [-1.5, 0.0, 1.5], "pressure_GPa": [3.09, 0.0, -2.88], "band_gap_eV": [3.341, 3.225, 3.11], "charge_0": {"change_in_formation_energy_meV": [212, 0, -206], "mean_distance_from_Y_to_its_4_nearest_N_Å": [2.171, 2.18, 2.188]}}, "biaxial_strain_on_(0 0 1)": {"strain_%": [-2.0, -1.0, 0.0, 1.0, 2.0], "stress_GPa": [-9.77, -4.71, 0.0, 4.37, 8.4], "volume_change_per_unit_strain": 1.52, "band_gap_eV": [3.321, 3.282, 3.225, 3.094, 2.944], "charge_0": {"change_in_formation_energy_meV": [491, 250, 0, -256, -516], "mean_distance_from_Y_to_its_4_nearest_N_Å": [2.159, 2.169, 2.18, 2.19, 2.202]}}, "uniaxial_stress_along_[1 0 0]": {"strain_%": [-1.0, 0.0, 1.0], "stress_GPa": [-3.15, 0.0, 3.02], "volume_change_per_unit_strain": 0.52, "band_gap_eV": [3.206, 3.225, 3.166], "charge_0": {"change_in_formation_energy_meV": [85, 0, -90], "mean_distance_from_Y_to_its_4_nearest_N_Å": [2.176, 2.18, 2.183]}}}, "run_times": ["HSE06 relaxation and search for lower states of the perfect supercell, in the DFT code (156 atoms): 30 s on one H200.", "HSE06 relaxation and search for lower states, in the DFT code (156 atoms): 27 s on one H200.", "HSE06 relaxations and searches for lower states under strain of the perfect supercell, in the DFT code, 3 runs (156 atoms): 46 to 88 s each on one H200.", "HSE06 relaxations and searches for lower states under strain, in the DFT code (156 atoms): 193 s on one H200.", "DD-r²SCAN relaxation and search for lower states of the perfect supercell, in the DFT code (156 atoms): 40 s on one H200.", "DD-r²SCAN relaxation and search for lower states, in the DFT code (156 atoms): 42 s on one H200.", "r²SCAN relaxation and search for lower states of the perfect supercell, in the DFT code (156 atoms): 181 s on 8 vCPUs (AMD EPYC).", "r²SCAN relaxation and search for lower states, in the DFT code (156 atoms): 337 s on 8 vCPUs (Intel Xeon)."]}